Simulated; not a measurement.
{"formula": "Sn5Te7", "space_group": "P-3m1", "property": "plasma frequency and Fermi velocity", "method": {"name": "r²SCAN+rVV10", "program": "The DFT code and BoltzTraP2 26.3.1", "known_error": "In our tests on 28 metals, its plasma frequencies missed the measured ones by 13% in the median and were mostly too high, most of all in the magnets Fe and FeSn, at 1.7 and 2.6 times the measured."}, "notes": ["BoltzTraP2 interpolated the bands from 3497 irreducible k-points. The sums over the Fermi surface are at 300 K, without spin–orbit coupling. The plasma frequency is Drude's, unscreened. All electrons are taken to have one mean free path λ, which isn't calculated. Correlations that make electrons heavier are left out."], "values": {"plasma_frequency_eV": 2.96, "rms_fermi_velocity_1e5_m_per_s": 4.83, "resistivity_times_mean_free_path_1e-16_ohm_m2": 29.3, "lowest_plasma_frequency_eV": 2.23, "highest_plasma_frequency_eV": 3.26, "resistivity_times_mean_free_path_along_best_axis_1e-16_ohm_m2": 24.6, "resistivity_times_mean_free_path_along_worst_axis_1e-16_ohm_m2": 47.4}, "structure": {"cell": {"a": 4.265, "c": 24.149}, "sites": [["Sn", "1a", 0, 0, 0], ["Sn", "2d", "1/3", "2/3", 0.1615], ["Sn", "2d", "1/3", "2/3", 0.42], ["Te", "1b", 0, 0, 0.5], ["Te", "2c", 0, 0, 0.2293], ["Te", "2d", "1/3", "2/3", 0.6482], ["Te", "2d", "1/3", "2/3", 0.9241]], "relaxed_in": "r²SCAN+rVV10", "starting_structure": "a guess, made by putting other elements into another crystal's structure, and relaxing or resizing it with learned potentials"}, "ground_state": {"method": "r²SCAN+rVV10", "program": "dft", "energy_above_hull_meV_per_atom": 0, "magnetic_order": "none"}, "notes_on_the_results": {"notes": ["The plasma frequency is 3.26 eV in the ab plane and 2.23 along c, with a root mean square of 2.96. On their own k-mesh, these sums have 0.46 states per eV and atom at the Fermi level.", "The resistivity times λ is 24.6 × 10⁻¹⁶ Ω m² in the ab plane and 47.4 along c, with a harmonic mean of 29.3."]}, "run_times": {"this_property": ["r²SCAN+rVV10 single point with band energies, 12 runs (12 atoms, 144 k-points): from 8 s (bands at 32 k-points) to 2.0 min (bands at 1,748 k-points) on 16 vCPUs (AMD EPYC), summing to 8.9 min.", "BoltzTraP2, band interpolation and Boltzmann transport, 5 runs (12 atoms, 5 bands): from 4 s (32 irreducible k-points) to 8 s (1,106 irreducible k-points) on 4 vCPUs (Intel Xeon), summing to 25 s.", "BoltzTraP2, band interpolation and Boltzmann transport (12 atoms, 5 bands, 3,497 irreducible k-points): 75 s on 32 vCPUs (AMD EPYC).", "Together these used 3.1 vCPU-hours."]}}